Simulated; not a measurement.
{"subject": "a clean grain boundary", "material": "Si (diamond)", "boundary": "Σ5 (740)/(810)[001] asymmetric tilt boundary", "method": "Plane-wave PAW DFT in our DFT code, at 0 K, without vibrations or spin–orbit coupling. The cell is a periodic bicrystal of 210 atoms, with two equivalent boundaries about 18 Å apart. r²SCAN relaxed its atoms (to 0.01 eV/Å, from a shaken start in place of the program's test for saddles) and its third vector, with the other two held at r²SCAN's bulk lattice. The boundary's energy is the bicrystal's excess over the perfect crystal, on the same k-points in the plane. The work of separation is the energy to part one boundary into two faces in the same repeat, so it has no plastic work and no larger reconstruction. The faces are as the cut leaves them, and may keep part of the boundary. r²SCAN relaxed the faces on a coarser mesh, and their energy is on the bicrystal's. The values in HSE06 and PBEsol are single points on r²SCAN's structures, scaled evenly to each method's own bulk volume. The bicrystal's mesh has 5 k-points (3 in HSE06), a Gaussian smearing of 0.01 eV is extrapolated to none, and the smooth cutoff's middle is 450 eV in r²SCAN, 300 eV in HSE06 and 450 eV in PBEsol. The search for lower electronic states was on for these energies.", "search": "Potentials only proposed the structures. 3,758 trials, many with annealing, varied the grains' slide and the boundary's number of atoms, in one coincidence cell alone. Most ran on Tersoff's and Kumagai's potentials for silicon, scaled to this lattice, and the learned potential PET-MAD ranked the best. The first two searches, which were independent, ended on the same energy. No other form came close on the potential, and r²SCAN relaxed this one. The cut is the weakest that the potential found among 133 flat and wavy ones, with the two weakest compared in r²SCAN.", "lab_check": "Our energies of semiconductors' boundaries have no lab check, as we found no usable measurement in Si or Ge.", "our_tests": "These are of samples from all our crystals. Of 62 boundaries searched again, about three times as long and from other seeds, 4 fell by 3 to 5% in energy and no other by over 1%. In 30, grains 1.7 times as thick changed the energy by 1.3% on average (at most 6.5%), and the excess volume by 0.03 Å (10% of its mean). Relaxing 13 again, with no symmetry and the program's own tolerances and test for saddles, left 12 within 0.5%, while one grain of the other transformed. On six, VASP's r²SCAN was within 3% of our DFT code's in the work of separation, and in the energy within 4%, or 0.003 J/m² for a twin of 0.02.", "doubts": ["Its work of separation is an upper bound, as a larger repeat or a further search may find a weaker cut."], "geometry": {"disorientation_deg": 36.9, "lower_grain's_directions": {"x": "[001]", "y": "[4-70]"}, "r²SCAN_lattice_constants_A": [5.444, 5.444, 5.444], "in_series": ["the misorientation of the (310) twin, on other planes through [001], at 11.3° (the plane's inclination to (310))"]}, "boundary_energy_J_m2": {"r²SCAN": 0.434, "HSE06": 0.421, "PBEsol": 0.345}, "work_of_separation_J_m2": {"r²SCAN": 2.85, "HSE06": 2.86, "PBEsol": 2.72}, "agreement": "The methods agree on the sign of the boundary's energy, and span 21% of r²SCAN's value. The methods agree on the sign of the work of separation, and span 5% of r²SCAN's value.", "r²SCAN_plain_faces": {"about": "r²SCAN relaxed the perfect crystal's slab, 14 Å thick or more and in its smallest repeat, at the flat cut on this plane that the potential found weakest. Where the grains' planes differ, it's the mean of their two slabs. The work to those faces is the work of that cleaving less the boundary's energy.", "work_of_cleaving_the_perfect_crystal_J_m2": 3.26, "work_of_separation_to_those_faces_J_m2": 2.82}, "r²SCAN_form": {"about": "A bond joins atoms within 2.95 Å. An atom is disturbed if its nearest shells, of twelve or more atoms, lie, as a root mean square, over a tenth of the shortest bond from their places in either grain. A hole's radius is the distance from its middle to the nearest nucleus. Counts are for one boundary.", "excess_volume_A3_per_A2": 0.12, "repeat_in_coincidence_cells": 1, "repeat's_area_A2": 119.5, "the_boundary's_plane_is": "no mirror or glide plane", "disturbed_atoms_per_nm2": 36.8, "net_bonds_missing_per_nm2": 0.0, "bonds_cut_in_separation_per_nm2": 11.7, "shortest_distances_A": {"bicrystal": {"Si–Si": 2.31}, "bulk": {"Si–Si": 2.36}}, "roomiest_hole's_radius_A": {"bicrystal": 2.55, "bulk": 2.36}}, "r²SCAN_sites": {"about": "The 12 most disturbed of the boundary's unlike sites, and then the bulk's.", "columns": ["element", "height_over_the_boundary_A", "in_each_repeat", "bonds", "shortest_bond_A", "mean_bond_A", "voronoi_volume_A3", "bader_charge_e"], "rows": [["Si", 2.06, 1, 4, 2.36, 2.38, 21.1, -0.03], ["Si", 0.36, 1, 4, 2.35, 2.39, 21.2, -0.03], ["Si", 0.46, 1, 4, 2.35, 2.38, 21.2, -0.03], ["Si", -1.24, 1, 4, 2.35, 2.38, 21.1, -0.03], ["Si", -1.36, 1, 4, 2.34, 2.38, 20.6, -0.05], ["Si", 2.27, 1, 4, 2.34, 2.38, 21.1, -0.04], ["Si", -0.36, 1, 4, 2.34, 2.38, 21.1, -0.03], ["Si", 0.56, 1, 4, 2.34, 2.38, 21.1, -0.03], ["Si", -2.06, 1, 4, 2.34, 2.38, 21.0, -0.03], ["Si", 0.04, 1, 4, 2.31, 2.36, 20.2, -0.05], ["Si", -1.24, 1, 4, 2.32, 2.36, 20.3, -0.05], ["Si", -1.1, 1, 4, 2.33, 2.36, 20.6, -0.05], ["Si", "bulk", null, 4, 2.36, 2.36, 20.2, 0.0]]}, "band_edges_eV": {"about": "The bicrystal's levels are of its sampled k-points alone, which can miss their extremes by tenths of an eV, and a level within about 0.05 eV of an edge can't be told from it. The grains' edges are the perfect crystal's, aligned by the potentials at the atoms in their middles, and where the grains differ, the edge nearer to midgap is taken, and their offset alone narrows the cell's gap. A level beyond its edge, or a gap wider than the crystal's, comes from that sampling or the thin grains, and means only that no level was found in the gap there.", "r²SCAN": {"gap": 1.05, "the_perfect_crystal's_gap": 0.78, "highest_filled_level_over_the_valence_edge": -0.12, "lowest_empty_level_over_the_conduction_edge": 0.15}, "HSE06": {"gap": 1.41, "the_perfect_crystal's_gap": 1.14, "highest_filled_level_over_the_valence_edge": -0.12, "lowest_empty_level_over_the_conduction_edge": 0.16}, "PBEsol": {"gap": 0.76, "the_perfect_crystal's_gap": 0.48, "highest_filled_level_over_the_valence_edge": -0.12, "lowest_empty_level_over_the_conduction_edge": 0.17}}, "r²SCAN_structure": {"about": "The relaxed bicrystal, in Cartesian Å. One boundary lies at z = 17.85, and the other at about 0.", "cell": [[5.444, 0.0, 0.0], [2.722, 21.946, 0.0], [1.553, -10.342, 35.696]], "atoms": ["Si 2.69 18.37 0.14", "Si 1.16 5.86 0.17", "Si 2.14 13.18 0.27", "Si 4.76 7.19 0.90", "Si 3.46 14.96 1.04", "Si 5.69 20.82 1.05", "Si 7.09 16.54 1.16", "Si 1.95 0.99 1.24", "Si 6.04 9.07 1.39", "Si 3.38 2.86 1.58", "Si 4.74 10.95 1.79", "Si 3.88 19.41 1.86", "Si 2.07 4.78 2.07", "Si 6.15 12.79 2.20", "Si 7.49 20.72 2.60", "Si 3.44 6.60 2.74", "Si 4.76 14.57 2.92", "Si 0.60 0.65 3.10", "Si 2.04 8.49 3.17", "Si 6.12 16.46 3.31", "Si 4.72 2.51 3.50", "Si 3.39 10.38 3.65", "Si 4.79 18.34 3.78", "Si 6.13 4.34 3.95", "Si 2.01 12.23 4.12", "Si 6.16 20.15 4.44", "Si 4.79 6.17 4.59", "Si 3.39 14.05 4.73", "Si 2.04 0.07 4.88", "Si 6.14 8.03 5.05", "Si 7.50 15.95 5.16", "Si 3.38 1.95 5.36", "Si 4.75 9.88 5.51", "Si 3.41 17.82 5.65", "Si 2.02 3.81 5.84", "Si 6.11 11.74 6.01", "Si 7.51 19.66 6.28", "Si 3.40 5.64 6.41", "Si 4.76 13.58 6.57", "Si 0.69 -0.42 6.74", "Si 2.05 7.51 6.91", "Si 6.13 15.45 7.02", "Si 4.76 1.44 7.21", "Si 3.41 9.37 7.38", "Si 4.77 17.31 7.51", "Si 6.11 3.31 7.70", "Si 2.04 11.23 7.88", "Si 6.13 19.15 8.10", "Si 4.75 5.15 8.28", "Si 3.40 13.07 8.42", "Si 2.05 -0.93 8.59", "Si 6.12 7.00 8.76", "Si 7.49 14.94 8.89", "Si 3.40 0.93 9.06", "Si 4.77 8.87 9.23", "Si 3.41 16.80 9.37", "Si 2.04 2.80 9.55", "Si 6.13 10.72 9.77", "Si 7.50 18.64 9.95", "Si 3.39 4.64 10.14", "Si 4.76 12.57 10.27", "Si 0.68 -1.44 10.44", "Si 2.04 6.50 10.63", "Si 6.12 14.44 10.75", "Si 4.75 0.42 10.91", "Si 3.41 8.37 11.08", "Si 4.77 16.30 11.24", "Si 6.10 2.29 11.38", "Si 7.50 10.21 11.64", "Si 6.15 18.13 11.81", "Si 4.76 4.12 12.01", "Si 3.41 12.06 12.14", "Si 2.07 -1.95 12.29", "Si 6.11 5.99 12.49", "Si 7.47 13.91 12.60", "Si 3.40 -0.07 12.77", "Si 4.78 7.90 12.92", "Si 3.38 15.78 13.07", "Si 2.01 1.80 13.21", "Si 6.16 9.71 13.53", "Si 7.49 17.61 13.70", "Si 3.38 3.60 13.87", "Si 4.78 11.56 14.00", "Si 6.17 -2.51 14.15", "Si 2.05 5.49 14.34", "Si 6.12 13.46 14.48", "Si 4.85 -0.65 14.55", "Si 3.41 7.37 14.73", "Si 4.73 15.34 14.91", "Si 6.13 1.23 15.05", "Si 7.46 9.15 15.45", "Si 6.09 17.16 15.58", "Si 4.28 2.54 15.79", "Si 3.43 11.00 15.86", "Si 2.06 -2.86 16.07", "Si 7.57 12.88 16.26", "Si 3.49 -0.99 16.41", "Si 6.52 5.40 16.49", "Si 2.48 1.12 16.61", "Si 4.71 6.98 16.61", "Si 3.40 14.76 16.75", "Si 6.02 8.77 17.38", "Si 7.01 16.08 17.49", "Si 5.48 3.58 17.51", "Si 4.77 10.72 17.79", "Si 2.87 6.17 17.89", "Si 6.21 12.57 18.12", "Si 6.47 -2.92 18.21", "Si 5.20 14.68 18.31", "Si 4.67 -1.30 18.41", "Si 6.91 2.00 18.56", "Si 4.14 4.65 19.08", "Si 5.46 -4.80 19.20", "Si 6.98 7.54 19.23", "Si 2.83 -2.22 19.60", "Si 5.58 0.44 19.75", "Si 3.74 10.60 19.91", "Si 7.38 12.22 20.12", "Si 2.78 3.12 20.18", "Si 4.16 15.55 20.25", "Si 5.56 5.98 20.42", "Si 4.10 -3.77 20.79", "Si 2.79 8.67 20.85", "Si 6.94 -0.97 21.07", "Si 5.55 11.27 21.30", "Si 4.19 1.61 21.31", "Si 8.30 13.96 21.44", "Si 6.88 4.40 21.64", "Si 2.78 -5.33 21.89", "Si 4.19 7.12 21.98", "Si 5.54 -2.54 22.20", "Si 6.85 9.71 22.45", "Si 2.85 0.16 22.59", "Si 4.22 12.54 22.76", "Si 5.53 2.86 22.82", "Si 6.91 15.10 23.00", "Si 2.82 5.57 23.16", "Si 1.44 -4.09 23.38", "Si 5.51 8.20 23.60", "Si 4.19 -1.38 23.74", "Si 8.26 10.97 23.88", "Si 6.90 1.37 24.05", "Si 5.57 13.66 24.29", "Si 4.18 4.04 24.35", "Si 5.53 -5.62 24.53", "Si 6.91 6.70 24.73", "Si 2.82 -2.90 24.89", "Si 4.16 9.44 25.08", "Si 5.55 -0.17 25.23", "Si 6.91 12.12 25.44", "Si 2.82 2.54 25.56", "Si 1.46 -7.09 25.78", "Si 5.54 5.19 25.91", "Si 4.18 -4.44 26.06", "Si 8.25 7.91 26.25", "Si 6.90 -1.71 26.40", "Si 5.54 10.59 26.61", "Si 4.18 1.01 26.74", "Si 8.27 13.31 26.94", "Si 6.91 3.70 27.10", "Si 2.82 -5.91 27.29", "Si 4.18 6.41 27.43", "Si 5.54 -3.25 27.57", "Si 6.90 9.06 27.78", "Si 2.81 -0.51 27.91", "Si 4.17 11.78 28.12", "Si 5.56 2.16 28.27", "Si 4.18 -7.44 28.45", "Si 8.26 4.91 28.62", "Si 6.91 -4.72 28.81", "Si 5.54 7.56 28.99", "Si 4.15 -2.06 29.05", "Si 8.26 10.23 29.30", "Si 6.90 0.64 29.47", "Si 5.53 12.98 29.61", "Si 4.21 3.40 29.74", "Si 5.56 -6.25 29.97", "Si 6.90 6.04 30.19", "Si 2.81 -3.50 30.34", "Si 4.19 8.74 30.53", "Si 5.50 -0.93 30.58", "Si 6.87 11.44 30.76", "Si 2.87 1.90 30.90", "Si 6.90 -7.80 31.15", "Si 5.53 4.49 31.37", "Si 4.22 -5.01 31.46", "Si 8.28 7.20 31.71", "Si 6.86 -2.35 31.91", "Si 5.53 10.00 32.04", "Si 4.17 0.33 32.04", "Si 8.22 12.58 32.28", "Si 6.93 2.94 32.49", "Si 2.90 -6.57 32.56", "Si 4.16 5.63 32.92", "Si 5.56 -3.95 33.10", "Si 6.93 8.49 33.16", "Si 7.78 -0.62 33.23", "Si 5.98 1.00 33.44", "Si 4.14 11.16 33.60", "Si 4.17 -8.12 33.74", "Si 8.18 4.06 34.12", "Si 6.98 -5.55 34.14", "Si 5.58 6.96 34.26", "Si 8.26 9.60 34.79", "Si 2.33 -9.04 34.94", "Si 4.52 -3.07 35.04", "Si 5.97 -7.42 35.14", "Si 3.51 -0.96 35.23", "Si 6.85 5.44 35.46", "Si 4.95 0.89 35.56"]}, "notes_on_the_results": {"doubts": ["In r²SCAN, HSE06 and PBEsol the cleaved cell is spin-polarised."]}, "run_times": ["search for the boundary's low forms, on Tersoff's potential for silicon (in LAMMPS) and the learned potential PET-MAD: 2,109 s on 16 vCPUs (Intel Xeon).", "search for the boundary's low forms, on Kumagai's potential for silicon (in LAMMPS) and the learned potential PET-MAD: 2,160 s on 16 vCPUs (AMD EPYC).", "r²SCAN relaxation of the bulk, in our DFT code (2 atoms): 4 s on 16 vCPUs (AMD EPYC).", "r²SCAN relaxation of one form of the boundary, with single points of it and of the perfect crystal, in our DFT code (210 atoms): 391 s on 16 vCPUs (AMD EPYC 9755).", "r²SCAN single points of the bicrystal and the perfect crystal, in our DFT code (210 atoms): 510 s on 32 vCPUs (AMD EPYC).", "search for the weakest cut, on the learned potential PET-MAD (210 atoms): 332 s on 16 vCPUs (AMD EPYC).", "r²SCAN relaxation and single point of the cleaved cell, in our DFT code, 2 runs (210 atoms): 2,240 to 2,482 s each on 32 vCPUs (AMD EPYC, AMD EPYC 9755).", "HSE06 relaxation of the bulk, in our DFT code (2 atoms): 17 s on 16 vCPUs (AMD EPYC).", "HSE06 single points of the bicrystal and the perfect crystal, in our DFT code (210 atoms): 53 s on one H100.", "HSE06 single point of the cleaved cell, in our DFT code (210 atoms): 115 s on one H100.", "PBEsol relaxation of the bulk, in our DFT code (2 atoms): 4 s on 16 vCPUs (AMD EPYC).", "PBEsol single points of the bicrystal and the perfect crystal, in our DFT code (210 atoms): 405 s on 16 vCPUs (Intel Xeon 6975P-C).", "PBEsol single point of the cleaved cell, in our DFT code (210 atoms): 1,652 s on 32 vCPUs (Intel Xeon).", "search for the perfect crystal's weakest flat cut, on the learned potential PET-MAD (84 atoms): 78 s on 8 vCPUs (AMD EPYC).", "r²SCAN relaxation and single point of the cleaved cell, in our DFT code, 2 runs (84 atoms): 841 to 1,783 s each on 16 vCPUs (AMD EPYC 9755)."]}